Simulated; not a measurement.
{"material": "R-3m Ba₃Nb₂O₈(0001) on C2/m NiPS₃(001)", "family": "junctions of semiconductors and insulators", "design": {"substrate": "NiPS3", "film": "Ba3Nb2O8", "fit": 1}, "method": "One abrupt interface between two stoichiometric slabs in vacuum, at 0 K, with the film strained to the substrate. Indices are on the axes of each space group's standard setting. Each crystal was relaxed beforehand in r²SCAN+rVV10 in VASP. The learned potential PET-MAD ranked its faces and endings, and with D3 chose the arrangement, and but for magnetic metals and some other magnets set the film's thinning and inner displacements and each slab's far face, which DFT holds as they are. r²SCAN+rVV10 in our DFT code (PAW, 480 eV, dipole correction) relaxed up to 6 Å on each side of the interface, and the same atoms of each slab alone, for up to three pairs of endings. The values are those of the pair with the highest work of separation less the cost of its two cuts, which is the potential's less what the bare slabs gain in DFT. Band edges are those of the unstrained bulk crystals in HSE06, plus any spin–orbit shift from r²SCAN in VASP, lined up by the atoms' potentials in each slab's middle, and followed to the interface along any field there.", "check_against_measurements": {"summary": "The valence offsets were compared with published measurements on 103 pairs, whatever face was measured, and the conduction offsets on 40, many of them derived from measured gaps. They were 0.91 and 0.93 eV off (root mean square). Half of the valence offsets were within 0.38 eV, but 19 missed by over 1 eV, and the worst by 3.9 eV. Sorted afterwards, those with a face that is said to be made neutral by a partly filled plane, or with a warning of a field, did no better than predicting no change, and those with a gap of over 6 eV were about 1.2 eV off. The work and the dipole are unchecked. About a fifth of the library was added after this comparison: most of its magnets, ordered alloys and semimetals, every crystal of over 24 atoms, and those with Pr, Nd or a noble gas.", "properties": {"valence offset": {"bar": "missed, with a mean error in a change of 0.92 eV, against a bar of 0.35 and 1.76 for predicting no change", "least_change_taken_as_resolved": "0.95 eV"}, "conduction offset": {"bar": "missed, with a mean error in a change of 0.70 eV, against a bar of 0.35 and 1.42 for predicting no change", "least_change_taken_as_resolved": "0.95 eV"}}}, "known_limit": "Our DFT code often warns that a k-mesh, which is shifted off Γ, lacks the crystal's symmetry. For 107 bulk crystals with that warning, the HSE06 gaps were within 0.1 eV of VASP's. Its effect on the slabs is untested.", "warnings": ["HSE06 can miss a magnet's gap by over 1 eV. It makes those of iron(III)'s and chromium(III)'s oxides too wide, and those of manganese(II)'s compounds too narrow.", "Nothing tests how far the two crystals would react in time, or whether this interface could be grown. Other faces, endings or oxygen contents can give very different values."], "substrate": {"formula": "NiPS3", "space_group": "C2/m", "lattice_lengths_A": [5.801, 10.041, 6.612], "face": "(001)", "cells_in_the_ending": 1, "outer_planes_before_relaxing": "S₆, P₂ at 0.5 Å, Ni₄ at 1.5 Å, P₂ at 2.6 Å", "on_the_relaxed_bare_face": "each element's outermost atom lies at a depth of 0.0 Å for S, 0.5 Å for P and 1.5 Å for Ni", "space_group_note": "The group is that without the spins. The cell was relaxed in a magnetic order of lower symmetry.", "hse06_gap_eV": 2.99, "r2scan_rvv10_gap_without_spin_orbit_coupling_eV": 1.57, "spin_orbit_coupling_included": false, "bare_ionisation_energy_eV": 6.81, "bare_electron_affinity_eV": 3.82}, "film": {"formula": "Ba3Nb2O8", "space_group": "R-3m", "lattice_lengths_A": [6.006, 6.006, 21.349], "face": "(0001)", "cells_in_the_ending": 1, "outer_planes_before_relaxing": "Ba, O₃ at 0.7 Å, Nb at 1.3 Å, O at 2.6 Å", "on_the_relaxed_bare_face": "each element's outermost atom lies at a depth of 0.0 Å for Ba, 0.6 Å for O and 1.2 Å for Nb", "note": "The lattice lengths are the unstrained crystal's, and the bare levels the strained film's.", "hse06_gap_eV": 6.19, "r2scan_rvv10_gap_without_spin_orbit_coupling_eV": 5.24, "spin_orbit_coupling_included": true, "bare_ionisation_energy_eV": 5.27, "bare_electron_affinity_eV": -0.92}, "fit": "2 cells of Ba₃Nb₂O₈(0001) on 1 of NiPS₃(001), with [1-210] along [100], in 58.2 Å² and 158 atoms; the film is strained by −3.4% and −3.5% in the plane and +2.7% along its normal", "values": {"valence_offset_eV": 1.07, "conduction_offset_eV": 4.27, "work_of_separation_J_per_m2": 0.33, "shortest_distance_across_A": 3.53, "interface_dipole_eV": -0.46, "alignment": "staggered (type II), with the lower conduction edge in NiPS₃ and the higher valence edge in Ba₃Nb₂O₈"}, "standard_errors": {}, "definitions": {"valence_offset_eV": "The film's valence edge less the substrate's.", "conduction_offset_eV": "The film's conduction edge less the substrate's.", "work_of_separation_J_per_m2": "The energy to part the interface into two relaxed slabs, with the film still strained.", "shortest_distance_across_A": "The shortest distance between an atom of the substrate and one of the film.", "interface_dipole_eV": "How far joining raises the film's levels against the substrate's, from where a common vacuum level puts them."}, "search": ["the learned potential PET-MAD, with D3's dispersion, relaxed 32 placings, and has a work of separation of 0.54 J/m² for this one", "NiPS₃ ends, before relaxing and in one cell of its face, in S₆, P₂ at 0.5 Å, Ni₄ at 1.5 Å, P₂ at 2.6 Å", "Ba₃Nb₂O₈ ends, before relaxing and in one cell of its face, in Ba, O₃ at 0.7 Å, Nb at 1.3 Å, O at 2.6 Å", "the potential has no spin, and was given Mg in place of Ni", "in the search, magnetic NiPS₃ kept its bulk's structure throughout"], "other_endings": [], "bonding": "shortest distance across 3.53 Å (Ba–S, the film's atom first); contacts within 1.17 times their covalent radii and 0.7 Å of both atoms' shortest: Ba–S 10.3 per nm² at 3.53–3.57 Å", "magnetism": ["bulk NiPS₃ is antiferromagnetic, with 1.4 µB on Ni, which came lowest from 10 collinear starts in VASP's r²SCAN before it was relaxed, though another nearly ties with it; longer and non-collinear orders weren't tried, and the real crystal's may differ", "in our DFT code's spheres, which differ from VASP's, its magnetic atoms nearest the interface have 1.4 µB on Ni, against 1.4 µB on Ni at the bare face; inside the slab they have 1.4 µB on Ni", "NiPS₃'s cells are counted as magnetic ones, and its slab's moments needn't cancel", "with spins started as in the bulk, the joined cell has 0.0 µB, and its parts 0.0"], "moments_of_the_structures_atoms_bohr_magnetons": [-0.0, 0.0, 0.07, -0.07, -0.07, 0.07, 0.0, -0.0, 1.39, -1.39, -1.39, 1.39, 0.0, -0.0, -0.07, 0.07, 0.07, -0.07, 0.0, -0.0, -0.0, 0.0, 0.07, -0.07, -0.07, 0.07, 0.0, -0.0, 1.39, -1.39, -1.39, 1.39, -0.0, 0.0, -0.07, 0.07, 0.07, -0.07, -0.0, 0.0, -0.0, 0.0, 0.07, -0.07, -0.07, 0.07, -0.0, 0.0, 1.39, -1.39, -1.39, 1.39, -0.0, 0.0, -0.07, 0.07, 0.07, -0.07, 0.0, -0.0, -0.0, 0.0, 0.07, -0.07, -0.07, 0.07, 0.0, -0.0, 1.38, -1.38, -1.39, 1.38, -0.0, -0.0, -0.07, 0.07, 0.07, -0.07, 0.0, -0.0, 0.0, 0.0, 0.0, 0.0, 0.0, 0.0, -0.0, -0.0, 0.0, -0.0, 0.0, 0.0, 0.0, 0.0, -0.0, -0.0, -0.0, 0.0, -0.0, 0.0, -0.0, 0.0, -0.0, 0.0, 0.0, 0.0, 0.0, 0.0, 0.0, -0.0, 0.0, 0.0, -0.0, 0.0, -0.0, -0.0, 0.0, 0.0, 0.0, -0.0, 0.0, 0.0, 0.0, -0.0, 0.0, 0.0, 0.0, 0.0, -0.0, 0.0, -0.0, 0.0, -0.0, 0.0, -0.0, 0.0, 0.0, 0.0, -0.0, 0.0, 0.0, 0.0, -0.0, -0.0, -0.0, -0.0, -0.0, -0.0, 0.0, -0.0, -0.0, 0.0, -0.0, 0.0, 0.0, -0.0, -0.0, -0.0], "structure": {"cell_A": [[5.801, 0.0, 0.0], [0.0, 10.041, 0.0], [0.0, 0.0, 60.48]], "symbols": "S S S S S S P P Ni Ni Ni Ni P P S S S S S S S S S S S S P P Ni Ni Ni Ni P P S S S S S S S S S S S S P P Ni Ni Ni Ni P P S S S S S S S S S S S S P P Ni Ni Ni Ni P P S S S S S S Ba O O O Nb O Ba O Nb O O O Ba Ba O O O Nb O Ba O Nb O O O Ba Ba O O O Nb O Ba O Nb O O O Ba Ba O O O Nb O Ba O Nb O O O Ba Ba O O O Nb O Ba O Nb O O O Ba Ba O O O Nb O Ba O Nb O O O Ba", "substrate_atoms": 80, "positions_from_the_learned_potential_A": [[2.44, 7.53, 7.66], [5.34, 2.51, 7.66], [5.41, 9.25, 7.67], [5.41, 5.81, 7.67], [2.51, 4.23, 7.67], [2.51, 0.79, 7.67], [4.42, 7.53, 8.11], [1.52, 2.51, 8.11], [4.41, 0.84, 9.19], [4.41, 4.18, 9.19], [1.51, 5.86, 9.19], [1.51, 9.2, 9.19], [4.41, 7.53, 10.27], [1.5, 2.51, 10.27], [3.42, 5.81, 10.71], [3.42, 9.25, 10.71], [0.52, 0.79, 10.71], [0.52, 4.23, 10.71], [0.59, 7.53, 10.72], [3.49, 2.51, 10.72], [4.35, 7.53, 13.99], [1.45, 2.51, 13.99], [1.52, 9.25, 14.0], [1.52, 5.81, 14.0], [4.42, 4.23, 14.0], [4.42, 0.79, 14.0], [0.53, 7.53, 14.44], [3.43, 2.51, 14.44], [0.52, 0.84, 15.52], [0.52, 4.18, 15.52], [3.43, 5.86, 15.52], [3.43, 9.2, 15.52], [0.52, 7.53, 16.6], [3.42, 2.51, 16.6], [5.33, 5.81, 17.04], [5.33, 9.25, 17.04], [2.43, 0.79, 17.04], [2.43, 4.23, 17.04], [2.5, 7.53, 17.05], [5.4, 2.51, 17.05], [0.46, 7.53, 20.32], [3.36, 2.51, 20.32], [3.43, 9.25, 20.33], [3.43, 5.81, 20.33], [0.53, 4.23, 20.33], [0.53, 0.79, 20.33], [2.44, 7.53, 20.77], [5.35, 2.51, 20.77], [2.44, 0.84, 21.85], [2.44, 4.18, 21.85], [5.34, 5.86, 21.85], [5.34, 9.2, 21.85], [2.43, 7.53, 22.93], [5.33, 2.51, 22.93], [1.44, 5.81, 23.37], [1.44, 9.25, 23.37], [4.34, 0.79, 23.37], [4.34, 4.23, 23.37], [4.41, 7.53, 23.38], [1.51, 2.51, 23.38], [2.38, 7.53, 26.65], [5.28, 2.51, 26.65], [5.35, 9.25, 26.66], [5.35, 5.81, 26.66], [2.45, 4.23, 26.66], [2.45, 0.79, 26.66], [4.36, 7.53, 27.1], [1.46, 2.51, 27.1], [4.35, 0.84, 28.18], [4.35, 4.18, 28.18], [1.45, 5.86, 28.18], [1.45, 9.2, 28.18], [4.34, 7.53, 29.26], [1.44, 2.51, 29.26], [3.35, 5.81, 29.7], [3.35, 9.25, 29.7], [0.45, 0.79, 29.7], [0.45, 4.23, 29.7], [0.53, 7.53, 29.71], [3.43, 2.51, 29.71], [4.37, 7.52, 52.82], [0.03, 10.0, 52.26], [2.89, 10.02, 52.26], [1.46, 7.54, 52.27], [4.36, 0.82, 51.58], [4.35, 7.52, 50.38], [1.46, 9.19, 50.12], [4.35, 0.83, 49.71], [4.36, 7.51, 48.51], [2.88, 8.37, 47.84], [0.04, 8.38, 47.85], [1.46, 0.78, 47.85], [4.36, 0.82, 47.16], [1.46, 9.19, 45.67], [2.94, 1.63, 44.98], [5.78, 1.64, 44.99], [4.36, 9.23, 44.99], [4.36, 7.52, 44.31], [1.46, 9.19, 43.07], [4.36, 0.82, 42.76], [1.45, 2.5, 42.46], [1.46, 9.19, 41.21], [5.78, 0.0, 40.54], [2.94, 0.01, 40.54], [4.36, 2.46, 40.54], [1.46, 2.49, 39.86], [4.36, 0.82, 38.36], [2.94, 8.33, 37.68], [5.78, 8.34, 37.68], [1.46, 0.86, 37.68], [1.46, 9.19, 37.0], [4.44, 0.83, 35.83], [1.44, 2.51, 35.38], [1.52, 9.21, 35.15], [4.38, 0.82, 33.97], [2.77, 1.41, 33.32], [5.68, 1.91, 33.27], [4.68, 9.18, 33.31], [1.46, 9.25, 32.61], [1.47, 2.5, 52.82], [2.93, 4.98, 52.26], [5.79, 5.0, 52.26], [4.36, 2.52, 52.27], [1.46, 5.84, 51.58], [1.45, 2.5, 50.38], [4.36, 4.17, 50.12], [1.45, 5.85, 49.71], [1.46, 2.49, 48.51], [5.78, 3.35, 47.84], [2.94, 3.36, 47.85], [4.36, 5.8, 47.85], [1.46, 5.84, 47.16], [4.36, 4.17, 45.67], [0.04, 6.65, 44.98], [2.88, 6.66, 44.99], [1.46, 4.21, 44.99], [1.46, 2.5, 44.31], [4.36, 4.17, 43.07], [1.46, 5.84, 42.76], [4.35, 7.52, 42.46], [4.36, 4.17, 41.21], [2.88, 5.02, 40.54], [0.04, 5.03, 40.54], [1.46, 7.48, 40.54], [4.36, 7.51, 39.86], [1.46, 5.84, 38.36], [0.04, 3.31, 37.68], [2.88, 3.31, 37.68], [4.36, 5.88, 37.68], [4.36, 4.17, 37.0], [1.56, 5.84, 35.81], [4.29, 7.52, 35.38], [4.4, 4.12, 35.15], [1.44, 5.85, 33.94], [5.58, 6.36, 33.35], [2.68, 7.0, 33.24], [1.78, 4.18, 33.28], [4.34, 4.14, 32.62]], "relaxed_positions_A": [[2.44, 7.53, 7.66], [5.34, 2.51, 7.66], [5.41, 9.25, 7.67], [5.41, 5.81, 7.67], [2.51, 4.23, 7.67], [2.51, 0.79, 7.67], [4.42, 7.53, 8.11], [1.52, 2.51, 8.11], [4.41, 0.84, 9.19], [4.41, 4.18, 9.19], [1.51, 5.86, 9.19], [1.51, 9.2, 9.19], [4.41, 7.53, 10.27], [1.5, 2.51, 10.27], [3.42, 5.81, 10.71], [3.42, 9.25, 10.71], [0.52, 0.79, 10.71], [0.52, 4.23, 10.71], [0.59, 7.53, 10.72], [3.49, 2.51, 10.72], [4.35, 7.53, 13.99], [1.45, 2.51, 13.99], [1.52, 9.25, 14.0], [1.52, 5.81, 14.0], [4.42, 4.23, 14.0], [4.42, 0.79, 14.0], [0.53, 7.53, 14.44], [3.43, 2.51, 14.44], [0.52, 0.84, 15.52], [0.52, 4.18, 15.52], [3.43, 5.86, 15.52], [3.43, 9.2, 15.52], [0.52, 7.53, 16.6], [3.42, 2.51, 16.6], [5.33, 5.81, 17.04], [5.33, 9.25, 17.04], [2.43, 0.79, 17.04], [2.43, 4.23, 17.04], [2.5, 7.53, 17.05], [5.4, 2.51, 17.05], [0.46, 7.53, 20.32], [3.36, 2.51, 20.32], [3.43, 9.25, 20.33], [3.43, 5.81, 20.33], [0.53, 4.23, 20.33], [0.53, 0.79, 20.33], [2.44, 7.53, 20.77], [5.35, 2.51, 20.77], [2.44, 0.84, 21.85], [2.44, 4.18, 21.85], [5.34, 5.86, 21.85], [5.34, 9.2, 21.85], [2.43, 7.53, 22.93], [5.33, 2.51, 22.93], [1.44, 5.81, 23.37], [1.44, 9.25, 23.37], [4.34, 0.79, 23.37], [4.34, 4.23, 23.37], [4.41, 7.53, 23.38], [1.51, 2.51, 23.38], [2.37, 7.53, 26.66], [5.27, 2.51, 26.65], [5.35, 9.25, 26.66], [5.35, 5.81, 26.66], [2.44, 4.23, 26.66], [2.45, 0.79, 26.66], [4.36, 7.53, 27.12], [1.46, 2.51, 27.12], [4.35, 0.84, 28.17], [4.35, 4.18, 28.18], [1.45, 5.86, 28.18], [1.45, 9.2, 28.18], [4.35, 7.53, 29.29], [1.45, 2.51, 29.29], [3.34, 5.81, 29.71], [3.36, 9.26, 29.71], [0.44, 0.79, 29.7], [0.46, 4.24, 29.71], [0.54, 7.52, 29.72], [3.44, 2.5, 29.71], [4.36, 7.52, 52.83], [0.02, 10.0, 52.26], [2.88, 10.02, 52.27], [1.45, 7.54, 52.28], [4.35, 0.82, 51.59], [4.35, 7.52, 50.39], [1.46, 9.19, 50.13], [4.34, 0.83, 49.72], [4.36, 7.51, 48.52], [2.88, 8.37, 47.85], [0.03, 8.38, 47.85], [1.45, 0.78, 47.86], [4.35, 0.82, 47.17], [1.45, 9.19, 45.68], [2.93, 1.63, 44.99], [5.77, 1.64, 44.99], [4.36, 9.23, 45.0], [4.35, 7.52, 44.32], [1.45, 9.19, 43.07], [4.35, 0.82, 42.77], [1.45, 2.51, 42.47], [1.46, 9.19, 41.22], [5.78, 0.0, 40.55], [2.93, 0.01, 40.55], [4.35, 2.46, 40.55], [1.45, 2.5, 39.87], [4.36, 0.82, 38.37], [2.93, 8.33, 37.69], [5.77, 8.34, 37.69], [1.46, 0.86, 37.69], [1.45, 9.19, 37.02], [4.45, 0.82, 35.79], [1.44, 2.51, 35.43], [1.52, 9.2, 35.17], [4.38, 0.82, 33.93], [2.78, 1.45, 33.27], [5.7, 1.88, 33.22], [4.64, 9.18, 33.25], [1.46, 9.25, 32.69], [1.46, 2.5, 52.83], [2.92, 4.98, 52.26], [5.78, 5.0, 52.27], [4.35, 2.52, 52.28], [1.45, 5.84, 51.59], [1.45, 2.5, 50.39], [4.36, 4.17, 50.13], [1.44, 5.85, 49.72], [1.45, 2.49, 48.52], [5.78, 3.35, 47.85], [2.93, 3.36, 47.85], [4.35, 5.8, 47.86], [1.45, 5.84, 47.17], [4.36, 4.17, 45.68], [0.03, 6.65, 44.99], [2.87, 6.66, 44.99], [1.46, 4.21, 45.0], [1.45, 2.5, 44.32], [4.35, 4.17, 43.07], [1.45, 5.84, 42.77], [4.35, 7.53, 42.47], [4.36, 4.17, 41.22], [2.88, 5.02, 40.55], [0.03, 5.03, 40.55], [1.45, 7.48, 40.55], [4.35, 7.52, 39.87], [1.45, 5.84, 38.37], [0.03, 3.31, 37.69], [2.87, 3.32, 37.69], [4.36, 5.88, 37.69], [4.35, 4.17, 37.03], [1.57, 5.85, 35.77], [4.29, 7.52, 35.42], [4.4, 4.13, 35.17], [1.44, 5.85, 33.91], [5.59, 6.39, 33.3], [2.7, 6.97, 33.18], [1.74, 4.18, 33.23], [4.35, 4.14, 32.7]], "largest_force_eV_per_A": 0.041}, "run_times": ["structure search with the learned potential PET-MAD and D3 (158 atoms): 389 s on 16 vCPUs (AMD EPYC).", "r²SCAN+rVV10 potentials and edges of a bulk crystal in our DFT code, 2 runs (13 to 20 atoms): 6 to 22 s each on 16 vCPUs (AMD EPYC).", "HSE06 band edges of a bulk crystal in our DFT code, 2 runs (13 to 20 atoms): 11 to 23 s each on 16 vCPUs (AMD EPYC).", "r²SCAN+rVV10 relaxation of a slab in our DFT code, 3 runs (78 to 158 atoms): 73 to 1,213 s each on 16 vCPUs (AMD EPYC).", "r²SCAN+rVV10 single point of a slab in our DFT code, 3 runs (78 to 158 atoms): 29 to 637 s each on 16 vCPUs (AMD EPYC, Intel Xeon)."]}